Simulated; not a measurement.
{"formula": "Y5ZrIr6", "space_group": "Immm", "property": "plasma frequency and Fermi velocity", "method": {"name": "r²SCAN", "program": "The DFT code and BoltzTraP2 26.3.1", "known_error": "In our tests on 28 metals, its plasma frequencies missed the measured ones by 13% in the median and were mostly too high, most of all in the magnets Fe and FeSn, at 1.7 and 2.6 times the measured."}, "notes": ["BoltzTraP2 interpolated the bands from 8410 irreducible k-points. The sums over the Fermi surface are at 300 K, without spin–orbit coupling. The plasma frequency is Drude's, unscreened. All electrons are taken to have one mean free path λ, which isn't calculated. Correlations that make electrons heavier are left out."], "values": {"plasma_frequency_eV": 4.56, "rms_fermi_velocity_1e5_m_per_s": 6.44, "resistivity_times_mean_free_path_1e-16_ohm_m2": 16.7, "lowest_plasma_frequency_eV": 3.55, "highest_plasma_frequency_eV": 6.05, "resistivity_times_mean_free_path_along_best_axis_1e-16_ohm_m2": 10.5, "resistivity_times_mean_free_path_along_worst_axis_1e-16_ohm_m2": 24.1}, "structure": {"cell": {"a": 4.722, "b": 7.035, "c": 14.141}, "sites": [["Y", "2a", 0, 0, 0], ["Y", "4i", 0, 0, 0.3302], ["Y", "4j", 0.5, 0, 0.1643], ["Zr", "2d", 0.5, 0, 0.5], ["Ir", "4h", 0, 0.231, 0.5], ["Ir", "8l", 0, 0.2595, 0.1609]], "relaxed_in": "r²SCAN", "starting_structure": "a guess, made by putting other elements into another crystal's structure, and relaxing or resizing it with learned potentials"}, "ground_state": {"method": "r²SCAN", "program": "dft", "energy_above_hull_meV_per_atom": 21, "magnetic_order": "none"}, "notes_on_the_results": {"notes": ["The plasma frequency is 6.05 eV along b, 3.64 along a and 3.55 along c, with a root mean square of 4.56. On their own k-mesh, these sums have 0.38 states per eV and atom at the Fermi level.", "The resistivity times λ is 10.5 × 10⁻¹⁶ Ω m² along b, 23.1 along a and 24.1 along c, with a harmonic mean of 16.7."]}, "run_times": {"this_property": ["r²SCAN single point with band energies, 22 runs (12 atoms, 192 k-points): from 14 s (bands at 159 k-points) to 79 s (bands at 320 k-points) on 16 vCPUs, summing to 14 min.", "BoltzTraP2, band interpolation and Boltzmann transport, 5 runs (12 atoms, 7 bands): from 12 s (65 irreducible k-points) to 81 s (2,800 irreducible k-points) on 4 vCPUs (AMD EPYC), summing to 2.3 min.", "BoltzTraP2, band interpolation and Boltzmann transport (12 atoms, 7 bands, 8,410 irreducible k-points): 4.0 min on 32 vCPUs (Intel Xeon).", "Together these used 5.9 vCPU-hours."]}}